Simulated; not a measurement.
{"series": "Pairs of Al on a site of Si with a defect on a site of O in zircon-type ZrSiO4, at the charge 0", "what_changes": "the partner", "about": "These values are gathered from the members' own records, and the series may have further members that aren't given here. A pair of members is compared in the methods that have both. The methods disagree on it if two put it in opposite orders, each by more than any stated margin, and it's otherwise too close to tell if one is within that margin. Signs are counted likewise. A percentage is null where the mean size is within the margin. Agreement between methods doesn't show that they're right.", "quantities": [{"quantity": "the relaxation volume, in Å³", "methods_and_checks": ["Plane-wave PAW DFT, from supercells' stresses, with each method on its own lattice. Against measurements, and as a share of their mean size, HSE06 missed the volumes of 12 dopants in Si, Ge, GaAs and diamond by 20% on average, the pressure shifts of 16 levels in Si, Ge, GaAs and InP by 19%, and the traceless dipoles of 6 defects in Si and diamond by 26%, with every clear sign right. Most of those levels' shifts are largely the band's own. No other host was checked, and so no oxide or nitride."], "members": [{"member": "F on a site of O", "HSE06": 4.3, "DD-r²SCAN": 4.1, "r²SCAN": 4.2, "HSEsol": 4.1}, {"member": "a vacancy of O", "HSE06": 1.7, "DD-r²SCAN": 1.6, "r²SCAN": 1.7}], "agreement": {"margin": 0.7, "all methods": {"on_each_member's_sign": {"agree": 2, "disagree": 0}, "on_each_pair's_order": {"agree": 1, "disagree": 0}}, "DD-r²SCAN against HSE06": {"on_each_member's_sign": {"agree": 2, "disagree": 0}, "on_each_pair's_order": {"agree": 1, "disagree": 0}, "mean_difference": -0.15, "mean_absolute_difference_as_percent_of_the_mean_size": 5.0, "mean_absolute_difference_in_changes_between_members_as_percent_of_their_mean_size": 3.8}, "r²SCAN against HSE06": {"on_each_member's_sign": {"agree": 2, "disagree": 0}, "on_each_pair's_order": {"agree": 1, "disagree": 0}, "mean_difference": -0.05, "mean_absolute_difference_as_percent_of_the_mean_size": 1.7, "mean_absolute_difference_in_changes_between_members_as_percent_of_their_mean_size": 3.8}}}]}